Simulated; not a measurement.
{"material": "P2₁/m Pt₆Si₅(001) on P-3m1 La₂O₂Se(0001)", "family": "metals on semiconductors and insulators", "design": {"substrate": "La2O2Se", "film": "Pt6Si5", "fit": 1}, "method": "One abrupt interface between two stoichiometric slabs in vacuum, at 0 K, with the film strained to the substrate. Indices are on the axes of each space group's standard setting. Each crystal was relaxed beforehand in r²SCAN+rVV10 in VASP. The learned potential PET-MAD ranked its faces and endings, and with D3 chose the arrangement, and but for magnetic metals and some other magnets set the film's thinning and inner displacements and each slab's far face, which DFT holds as they are. r²SCAN+rVV10 in our DFT code (PAW, 480 eV, dipole correction) relaxed up to 6 Å on each side of the interface, and the same atoms of each slab alone, for up to three pairs of endings. The values are those of the pair with the highest work of separation less the cost of its two cuts, which is the potential's less what the bare slabs gain in DFT. Band edges are those of the unstrained bulk crystals in HSE06, plus any spin–orbit shift from r²SCAN in VASP, lined up by the atoms' potentials in each slab's middle, and followed to the interface along any field there.", "check_against_measurements": {"summary": "The barriers were compared with published measurements on 249 pairs, whatever face was measured and with a pair's two barriers related by its measured gap, and were 0.45 eV off for electrons and 0.53 for holes (root mean square), with the largest misses on wide gaps. Their differences between two substrates under one metal beat predicting none, though for electrons only narrowly without the gaps of over 5 eV, but those between two metals on one substrate didn't: they were 0.44 eV off against 0.38, though 70% of those measured at 0.2 eV or more had the right sign. The works were compared with those of 62 pairs, mostly from liquid drops on ceramics or glass and then raised by 28% (the median by which the solid metals' calculated surface energies exceed their liquids' measured surface tensions), and were 0.76 J/m² too high on average, most of all on nitrides, SiC and diamond, and their differences were worse than predicting none (1.04 against 0.54 J/m²). The dipole is unchecked. Where two metals' barriers were calculated to differ by 0.65 eV or more, the measured difference was typically a third of that, so a ranking of metals is the calculation's, and may not hold in real contacts. The 25 electron barriers that were calculated at 0.6 eV or less, with 1.5 eV or more for holes, were 0.5 eV too low on average. About a fifth of the library was added after this comparison: most of its magnets, ordered alloys and semimetals, every crystal of over 24 atoms, and those with Pr, Nd or a noble gas. Eleven electron barriers with those metals, seven of them Cr's, were then 0.77 eV off, or 0.43 without Cr on BN, which was 2.2 eV too low. Three more were stopped unfinished.", "properties": {"electron barrier": {"bar": "missed, with an error in a change of substrate of 0.63 eV, against a bar of 0.40 and 1.31 for predicting no change", "least_change_taken_as_resolved": "0.65 eV"}, "hole barrier": {"bar": "missed, with an error in a change of substrate of 0.80 eV, against a bar of 0.40 and 1.71 for predicting no change", "least_change_taken_as_resolved": "0.8 eV"}}, "failed": {"a barrier's change between two metals on one substrate": "an error of 0.44 eV, against a bar of 0.40 and 0.38 for predicting no change", "work of separation": "an error in a change of 1.04 J/m², against a bar of 0.45 and 0.54 for predicting no change"}}, "known_limit": "Against measurements of liquid metals on crystals with a gap, this method's works of separation did worse than predicting no change. They are those of ideal, clean faces, and can be many times the measured ones, above all on diamond, SiC and nitrides.", "warnings": ["Nothing tests how far the two crystals would react in time, or whether this interface could be grown. Other faces, endings or oxygen contents can give very different values."], "caution": "Some of these results are doubtful; see the notes after them.", "substrate": {"formula": "La2O2Se", "space_group": "P-3m1", "lattice_lengths_A": [4.074, 4.074, 7.153], "face": "(0001)", "cells_in_the_ending": 1, "outer_planes_before_relaxing": "O, La at 0.6 Å, Se at 2.7 Å", "on_the_relaxed_bare_face": "each element's outermost atom lies at a depth of 0.0 Å for O, 0.6 Å for La and 2.6 Å for Se", "hse06_gap_eV": 3.26, "r2scan_rvv10_gap_without_spin_orbit_coupling_eV": 2.71, "spin_orbit_coupling_included": true, "bare_ionisation_energy_eV": 4.81, "bare_electron_affinity_eV": 1.55}, "film": {"formula": "Pt6Si5", "space_group": "P2_1/m", "lattice_lengths_A": [6.174, 3.518, 15.455], "face": "(001)", "cells_in_the_ending": 1, "outer_planes_before_relaxing": "Si, PtSi at 0.8 Å, Pt₂ at 2.5 Å", "on_the_relaxed_bare_face": "each element's outermost atom lies at a depth of 0.0 Å for Si and 0.6 Å for Pt", "note": "The lattice lengths are the unstrained crystal's, and the bare levels the strained film's.", "bare_work_function_eV": 5.14}, "fit": "2 cells of Pt₆Si₅(001) on 3 of La₂O₂Se(0001), with [1-10] along [1-100], in 43.1 Å² and 89 atoms; the film is strained by +0.3% and −1.0% in the plane and +0.4% along its normal", "values": {"electron_barrier_eV": 0.74, "hole_barrier_eV": 2.52, "work_of_separation_J_per_m2": 1.66, "shortest_distance_across_A": 1.71, "interface_dipole_eV": 2.85}, "standard_errors": {"work_of_separation_J_per_m2": 0.12, "electron_barrier_eV": 0.38, "hole_barrier_eV": 0.38, "interface_dipole_eV": 0.34}, "definitions": {"electron_barrier_eV": "The substrate's conduction edge less the Fermi level.", "hole_barrier_eV": "The Fermi level less the substrate's valence edge.", "work_of_separation_J_per_m2": "The energy to part the interface into two relaxed slabs, with the film still strained.", "shortest_distance_across_A": "The shortest distance between an atom of the substrate and one of the film.", "interface_dipole_eV": "How far joining raises the film's levels against the substrate's, from where a common vacuum level puts them.", "standard_errors": "Rough allowances for tied endings, a field in a slab, charge in r²SCAN's bands or a semimetal's gap on the k-mesh. They aren't statistical, and leave out the method's own error."}, "search": ["the learned potential PET-MAD, with D3's dispersion, relaxed 40 placings of 3 pairs of endings, and has a work of separation of 1.75 J/m² for this one", "La₂O₂Se ends, before relaxing and in one cell of its face, in O, La at 0.6 Å, Se at 2.7 Å", "Pt₆Si₅ ends, before relaxing and in one cell of its face, in Si, PtSi at 0.8 Å, Pt₂ at 2.5 Å"], "other_endings": ["in the same DFT with Pt₆Si₅ ending in Pt, PtSi at 0.4 Å, Si at 1.7 Å, PtSi at 2.6 Å, which ranks 0.10 J/m² behind: electron barrier 1.50 eV, hole barrier 1.76 eV, dipole +2.16 eV and work of separation 1.41 J/m², with a bare work function of 5.21 eV for Pt₆Si₅ and Si–O nearest across (its joined cell's furthest atom, of Si, moved 0.82 Å)", "in the same DFT with Pt₆Si₅ ending in PtSi, Pt at 0.4 Å, Pt at 2.0 Å, PtSi at 2.3 Å, which ranks 0.27 J/m² behind: electron barrier 1.71 eV, hole barrier 1.55 eV, dipole +1.94 eV and work of separation 1.40 J/m², with a bare work function of 5.20 eV for Pt₆Si₅ and Si–O nearest across (its joined cell's furthest atom, of Si, moved 0.59 Å)", "another pair of endings ties with the first, in this ranking or in the potential's alone, so its values could have come first"], "bonding": "shortest distance across 1.71 Å (Si–O, the film's atom first); contacts within 1.17 times their covalent radii and 0.7 Å of both atoms' shortest: Si–O 4.6 per nm² at 1.71–1.73 Å, Pt–La 9.3 per nm² at 3.23–3.86 Å, Si–La 2.3 per nm² at 3.38 Å", "structure": {"cell_A": [[0.0, 7.056, 0.0], [-6.111, -3.528, 0.0], [0.0, 0.0, 50.4]], "symbols": "O La Se La O O La Se La O O La Se La O O La Se La O O La Se La O O La Se La O O La Se La O O La Se La O O La Se La O Pt Si Pt Pt Si Pt Si Pt Si Pt Pt Si Si Pt Pt Si Si Pt Pt Si Pt Si Pt Si Pt Pt Si Pt Si Pt Si Pt Pt Si Si Pt Pt Si Si Pt Pt Si Pt Si", "substrate_atoms": 45, "positions_from_the_learned_potential_A": [[-4.08, 2.35, 7.48], [-2.04, 1.18, 8.03], [-4.07, 0.0, 10.11], [-4.07, 2.35, 12.18], [-2.04, 1.18, 12.81], [-4.07, 2.35, 14.58], [-2.04, 1.18, 15.21], [-4.07, 0.0, 17.27], [-4.07, 2.35, 19.33], [-2.04, 1.18, 19.96], [-4.07, 2.35, 21.73], [-2.04, 1.17, 22.34], [-4.06, 0.02, 24.43], [-4.05, 2.51, 26.44], [-2.08, 1.1, 27.01], [-0.0, 2.35, 7.48], [-4.08, -2.35, 8.03], [-0.0, 0.0, 10.11], [-6.11, -1.18, 12.18], [-4.07, -2.35, 12.81], [-6.11, -1.18, 14.58], [-4.07, -2.35, 15.21], [0.0, 0.0, 17.27], [-6.11, -1.18, 19.33], [-4.07, -2.35, 19.96], [-6.11, -1.18, 21.73], [-4.08, -2.34, 22.34], [-0.05, 7.02, 24.44], [-6.09, -1.23, 26.37], [-4.15, -2.26, 26.88], [-2.04, 5.88, 7.48], [-0.0, 4.7, 8.03], [-2.04, 3.53, 10.11], [-2.04, 5.88, 12.18], [-0.0, 4.7, 12.81], [-2.04, 5.88, 14.58], [-0.0, 4.7, 15.21], [-2.04, 3.53, 17.27], [-2.04, 5.88, 19.33], [-0.0, 4.7, 19.96], [-2.04, 5.88, 21.73], [-6.11, 1.18, 22.33], [-2.02, 3.54, 24.42], [-2.11, 5.77, 26.51], [-6.0, 1.15, 26.94], [-1.7, 0.64, 42.87], [-5.52, 3.73, 42.92], [-1.32, 3.5, 42.45], [-0.65, 5.86, 40.93], [-2.54, 2.08, 40.87], [-0.24, 1.63, 40.57], [-5.39, 3.48, 39.22], [-0.05, 4.81, 38.41], [-0.63, 2.3, 38.36], [-5.48, 3.66, 36.82], [-2.05, 1.24, 36.72], [-0.18, 5.04, 35.9], [-0.19, 1.52, 35.03], [-5.12, 3.07, 34.08], [-2.43, 1.86, 34.07], [-1.27, -0.13, 33.17], [-1.16, 3.41, 32.09], [-5.67, 3.52, 31.4], [-2.06, 1.32, 31.41], [-1.01, -0.56, 29.63], [-1.68, 3.45, 29.45], [-2.13, 1.3, 28.71], [-4.76, -1.13, 42.87], [-2.47, 5.49, 42.92], [-4.37, 1.73, 42.45], [-3.7, 4.09, 40.93], [-5.59, 0.32, 40.87], [-3.29, -0.14, 40.57], [-2.33, 5.25, 39.22], [-3.1, 3.05, 38.41], [-3.69, 0.54, 38.36], [-2.43, 5.42, 36.82], [-5.1, -0.52, 36.72], [-3.23, 3.28, 35.9], [-3.24, -0.24, 35.03], [-2.11, 4.8, 34.08], [-5.46, 0.06, 33.97], [-4.28, -1.95, 32.94], [-4.33, 1.59, 32.15], [-2.19, 5.48, 31.39], [-5.04, -0.56, 31.17], [-3.9, 4.44, 30.07], [-4.15, 2.0, 29.61], [-6.0, 1.09, 28.64]], "relaxed_positions_A": [[-4.08, 2.35, 7.48], [-2.04, 1.18, 8.03], [-4.07, 0.0, 10.11], [-4.07, 2.35, 12.18], [-2.04, 1.18, 12.81], [-4.07, 2.35, 14.58], [-2.04, 1.18, 15.21], [-4.07, 0.0, 17.27], [-4.07, 2.35, 19.33], [-2.04, 1.18, 19.96], [-4.07, 2.35, 21.73], [-2.04, 1.17, 22.36], [-4.06, 0.02, 24.42], [-4.06, 2.5, 26.48], [-2.06, 1.1, 26.98], [-0.0, 2.35, 7.48], [-4.08, -2.35, 8.03], [-0.0, 0.0, 10.11], [-6.11, -1.18, 12.18], [-4.07, -2.35, 12.81], [-6.11, -1.18, 14.58], [-4.07, -2.35, 15.21], [0.0, 0.0, 17.27], [-6.11, -1.18, 19.33], [-4.07, -2.35, 19.96], [-6.11, -1.18, 21.73], [-4.08, -2.34, 22.36], [-0.05, 7.02, 24.43], [-6.11, -1.21, 26.39], [-4.18, -2.27, 26.88], [-2.04, 5.88, 7.48], [-0.0, 4.7, 8.03], [-2.04, 3.53, 10.11], [-2.04, 5.88, 12.18], [0.0, 4.7, 12.81], [-2.04, 5.88, 14.58], [0.0, 4.7, 15.21], [-2.04, 3.53, 17.27], [-2.04, 5.88, 19.33], [0.0, 4.7, 19.96], [-2.04, 5.88, 21.73], [-6.1, 1.18, 22.36], [-2.03, 3.55, 24.42], [-2.14, 5.77, 26.58], [-5.99, 1.16, 26.95], [-1.68, 0.66, 42.9], [-5.5, 3.75, 42.95], [-1.3, 3.52, 42.48], [-0.62, 5.88, 40.96], [-2.52, 2.1, 40.9], [-0.22, 1.65, 40.6], [-5.36, 3.5, 39.25], [-0.02, 4.84, 38.45], [-0.61, 2.33, 38.39], [-5.46, 3.68, 36.85], [-2.03, 1.26, 36.75], [-0.15, 5.07, 35.94], [-0.16, 1.55, 35.07], [-5.08, 3.07, 34.12], [-2.4, 1.87, 34.09], [-1.23, -0.14, 33.23], [-1.12, 3.39, 32.14], [-5.61, 3.5, 31.43], [-1.98, 1.29, 31.44], [-0.99, -0.51, 29.66], [-1.72, 3.45, 29.4], [-2.12, 1.29, 28.69], [-4.74, -1.11, 42.9], [-2.45, 5.51, 42.95], [-4.35, 1.76, 42.48], [-3.68, 4.12, 40.96], [-5.57, 0.34, 40.9], [-3.27, -0.11, 40.6], [-2.31, 5.27, 39.25], [-3.08, 3.07, 38.45], [-3.67, 0.56, 38.39], [-2.41, 5.44, 36.85], [-5.08, -0.5, 36.75], [-3.21, 3.3, 35.94], [-3.22, -0.22, 35.07], [-2.09, 4.8, 34.11], [-5.45, 0.11, 34.02], [-4.27, -1.93, 33.05], [-4.27, 1.56, 32.2], [-2.14, 5.46, 31.41], [-4.99, -0.59, 31.25], [-3.85, 4.39, 30.18], [-4.13, 1.9, 29.66], [-6.02, 1.11, 28.66]], "largest_force_eV_per_A": 0.045}, "notes_on_the_results": {"warnings": ["The joined cell has rearranged, moving an atom of Si in Pt₆Si₅ by 1.7 Å, and another search could end elsewhere."]}, "run_times": ["structure search with the learned potential PET-MAD and D3 (89 atoms): 159 s on 16 vCPUs (AMD EPYC).", "r²SCAN+rVV10 potentials and edges of a bulk crystal in our DFT code (5 atoms): 5 s on 16 vCPUs (AMD EPYC).", "HSE06 band edges of a bulk crystal in our DFT code (5 atoms): 7 s on 16 vCPUs (AMD EPYC).", "r²SCAN+rVV10 relaxation of a slab in our DFT code, 7 runs (44 to 89 atoms): 104 to 1,185 s each on 16 vCPUs (Intel Xeon).", "r²SCAN+rVV10 single point of a slab in our DFT code, 7 runs (44 to 89 atoms): 80 to 566 s each on 16 vCPUs (Intel Xeon)."]}